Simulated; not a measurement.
{"formula": "La2Zr3Si4", "space_group": "P2_1/c", "property": "magnetic ground state among collinear orders", "method": {"name": "r²SCAN", "program": "dft", "known_error": "On metals with no moment on V to Ni or in an f shell in our tests, it told rightly whether a magnet has a net moment or is an antiferromagnet in 4 of 7, gave moments to 7 of 18 that have no magnetic order, and made weak magnets' moments several times too large. Its competing phases and elements may have used any of our builds. Put on one zero, their energies agreed within 0.13 meV per atom in nine of ten, but about one magnetic run in fifty ended in another state."}, "notes": ["The moments are spins alone, and a site's is that within a sphere whose radius is about 0.4 of its atom's shortest bond.", "A label such as Zr1 counts that element's sites, in the structure's order."], "caution": "Some of these results are doubtful; see the notes after them.", "values": {"magnetic_order": "ferromagnetic", "kind_of_order_is_decided_in_this_method": false, "net_moment_μB_per_formula_unit": 0.56, "magnetisation_T": 0.033, "site_moments_μB": {"Zr1": 0.14, "Zr2": 0.05}, "spin_polarisation_at_fermi_level_percent": -14, "list_of_orders": [{"order": "parallel spins", "energy_meV_per_magnetic_atom": 0}, {"order": "no moments", "energy_meV_per_magnetic_atom": 0.5}]}, "structure": {"cell": {"a": 7.506, "b": 7.521, "c": 7.305, "beta": 108.26}, "sites": [["La", "4e", 0.3122, 0.1677, 0.4282], ["Zr", "2a", 0, 0, 0], ["Zr", "4e", 0.2426, 0.6762, 0.2485], ["Si", "4e", 0.0034, 0.1228, 0.6288], ["Si", "4e", 0.4143, 0.5375, 0.6206]], "relaxed_in": "r²SCAN", "starting_structure": "a guess, made by putting other elements into a known structure and scaling its cell"}, "ground_state": {"method": "r²SCAN", "program": "dft", "energy_above_hull_meV_per_atom": 21}, "notes_on_the_results": {"notes": ["By their coarse meshes of k-points, the list's energies can be several meV off.", "The polarisation is averaged over about 0.1 eV, and is negative since it favours the minority spin.", "The magnetic order is undecided, since the lowest states are too close to rank with confidence. One of them has no moments, and the values are for another. DFT often gives a metal weak moments that the real one lacks, so this one's may not be real.", "This is the lowest state found from nine collinear starts. The list's distances and energies, per magnetic atom, are from rougher runs with fewer k-points, on the structure relaxed from parallel spins. With the full k-points, and relaxed only where that promised a gain, the best other state lies 1.3 meV per magnetic atom higher. Most of the moment lies outside the spheres of the atoms that count as magnetic, so these energies aren't couplings between those atoms' spins. The atoms that count as magnetic here are 1/3 of the Zr."]}}